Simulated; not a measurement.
{"material": "amorphous Ge₂₄Ga₁₃S₃₇.₈Te₂₅.₂", "family": "chalcogenide glasses", "design": {"Ge": 24, "As": 0, "Sb": 0, "Si": 0, "Ga": 13, "chalcogens": {"S": 60, "Te": 40}}, "nominal_atomic_percent": {"Ge": 24, "Ga": 13, "S": 37.8, "Te": 25.2}, "method": "One small cell of this glass, which a learned potential quenched from the melt. r²SCAN-D3 in the DFT code relaxed the atoms without spin, in a cell whose volume the potential had set, and HSE06 was run on the result. A gap lies between a cell's highest filled and lowest empty levels at Γ. The gap without tail states leaves about four orbitals per hundred atoms out of each band. The formation energy is from the elements' crystals, with no correction. The quench is many orders of magnitude faster than any real melt's, and the glass has no hydrogen or pores, so a deposited film may be denser or lighter. This composition may crystallise or unmix when it is really melted. In tests r²SCAN-D3 lowered the potential's resting cells by 20 to 75 meV/atom, so the potential's structures are approximate.", "check_against_measurements": "None of these values has been checked against measurements.", "atoms_in_the_cell": {"Ga": 10, "Ge": 19, "S": 30, "Te": 20}, "shows_crystalline_order": false, "formation_energy_ev_per_atom": -0.279, "r2scan_gap_ev": 0.601, "r2scan_gap_without_tail_states_ev": 1.367, "hse06_gap_ev": 0.999, "hse06_gap_without_tail_states_ev": 1.832, "relaxation": {"converged": true, "steps": 12, "energy_change_ev": -1.978, "largest_force_left_ev_per_angstrom": 0.045}, "structure_from_the_learned_potential": {"cubic_cell_side_angstrom": 13.106, "positions_angstrom": {"Ga": [[0.723, 2.335, 2.835], [8.639, 1.459, 12.163], [6.889, 1.526, 9.287], [6.731, 7.203, 5.342], [10.973, 2.001, 1.481], [4.051, 6.59, 12.949], [12.289, 9.165, 13.074], [5.359, 8.643, 2.223], [0.457, 3.117, 6.062], [6.613, 4.468, 11.038]], "Ge": [[4.896, 2.987, 0.987], [0.063, 6.53, 5.903], [8.958, 9.469, 1.121], [3.086, 8.79, 5.505], [7.788, 2.2, 2.416], [0.018, 4.383, 9.406], [1.761, 7.904, 2.046], [4.798, 6.32, 7.98], [2.761, 0.822, 4.97], [3.429, 0.936, 8.975], [1.115, 10.158, 6.127], [9.203, 9.615, 4.912], [9.718, 3.472, 9.501], [5.613, 0.445, 6.012], [10.647, 1.146, 5.064], [11.636, 9.67, 3.85], [1.268, 5.214, 11.479], [4.474, 5.169, 4.156], [0.568, 2.013, 12.149]], "S": [[12.888, 3.244, 0.846], [1.211, 4.046, 4.162], [9.496, 3.553, 2.176], [6.854, 1.338, 0.558], [8.82, 3.762, 11.607], [2.437, 6.689, 5.678], [2.965, 6.615, 10.938], [3.292, 9.229, 3.224], [8.22, 0.144, 10.419], [8.934, 7.495, 5.587], [1.573, 4.025, 7.853], [4.126, 2.265, 6.006], [4.896, 8.65, 0.063], [5.852, 5.038, 0.046], [10.515, 0.55, 13.005], [5.955, 5.194, 6.158], [5.479, 12.965, 8.346], [6.141, 6.698, 3.163], [0.852, 0.86, 6.134], [5.35, 2.786, 10.318], [2.411, 3.151, 11.632], [1.404, 9.303, 0.388], [3.971, 12.073, 5.199], [8.265, 2.784, 7.968], [5.951, 3.287, 3.076], [0.326, 11.056, 4.223], [2.626, 5.919, 1.531], [12.02, 0.848, 3.22], [2.567, 1.049, 2.756], [11.05, 10.41, 1.589]], "Te": [[7.93, 10.298, 11.999], [1.65, 11.735, 8.243], [10.988, 3.531, 5.998], [11.069, 12.491, 6.984], [3.545, 12.549, 11.452], [10.927, 5.713, 8.825], [9.059, 6.876, 1.167], [11.487, 6.677, 12.978], [7.287, 10.349, 2.973], [11.823, 10.376, 10.8], [8.285, 0.404, 4.196], [12.02, 2.01, 10.002], [9.543, 8.911, 10.264], [3.017, 10.154, 10.034], [0.99, 12.618, 12.628], [8.637, 11.19, 6.992], [12.313, 8.75, 7.164], [12.599, 7.181, 3.271], [6.956, 6.552, 9.598], [5.396, 8.943, 6.792]]}}, "structure_relaxed_by_dft": {"cubic_cell_side_angstrom": 13.106, "positions_angstrom": {"Ga": [[0.652, 2.39, 2.795], [8.632, 1.464, 12.07], [6.858, 1.538, 9.3], [6.849, 6.93, 5.484], [10.832, 2.094, 1.51], [4.141, 6.513, 12.943], [12.322, 9.05, 12.999], [5.412, 8.299, 2.386], [0.383, 3.183, 6.033], [6.515, 4.54, 11.051]], "Ge": [[4.874, 2.812, 0.73], [0.166, 6.435, 5.986], [8.941, 9.396, 1.151], [3.124, 8.772, 5.505], [7.703, 2.163, 2.441], [0.032, 4.599, 9.455], [1.779, 7.869, 2.093], [4.782, 6.295, 8.095], [2.809, 0.925, 4.806], [3.533, 1.436, 8.466], [1.168, 10.222, 6.141], [9.337, 9.317, 4.985], [9.67, 3.607, 9.478], [5.784, 0.925, 5.892], [10.617, 1.195, 5.018], [11.64, 9.489, 3.737], [1.217, 5.367, 11.654], [4.551, 4.829, 4.371], [0.343, 2.023, 12.157]], "S": [[12.744, 3.273, 0.838], [1.118, 4.114, 4.098], [9.321, 3.628, 2.182], [6.869, 1.326, 0.501], [8.764, 3.748, 11.559], [2.525, 6.687, 5.734], [3.165, 6.348, 10.915], [3.389, 9.209, 3.245], [8.254, 0.153, 10.337], [9.079, 7.245, 5.715], [1.45, 4.188, 7.772], [3.843, 2.463, 6.128], [5.15, 8.486, 0.214], [5.885, 4.925, 0.138], [10.413, 0.598, 13.072], [6.018, 4.983, 6.314], [5.463, 0.091, 8.176], [6.192, 6.422, 3.349], [0.809, 0.878, 5.869], [5.301, 2.743, 10.409], [2.129, 3.158, 11.609], [1.413, 9.27, 0.433], [4.28, 12.407, 4.959], [8.214, 2.858, 8.009], [5.683, 2.847, 3.116], [0.327, 10.845, 4.12], [2.727, 5.942, 1.589], [11.967, 0.926, 3.154], [2.521, 1.154, 2.637], [11.069, 10.314, 1.633]], "Te": [[8.02, 10.814, 12.33], [1.666, 12.143, 7.996], [10.908, 3.528, 6.067], [11.12, 12.428, 6.804], [3.304, 12.444, 11.49], [10.802, 5.824, 8.816], [9.207, 6.873, 1.289], [11.549, 6.567, 12.9], [7.364, 10.035, 3.193], [11.851, 10.445, 10.875], [8.502, 0.195, 3.886], [11.983, 2.181, 9.856], [9.382, 9.297, 10.551], [2.744, 10.322, 9.879], [0.915, 12.701, 12.848], [8.813, 11.006, 6.907], [12.587, 8.708, 7.293], [12.623, 7.085, 3.306], [6.958, 6.628, 9.641], [5.449, 8.844, 6.762]]}}, "run_times": ["a learned potential's quench at 0.5 K/ps in LAMMPS, 4 melts to a run, 4 runs (400 to 401 atoms): 5,270 to 5,326 s each on 4 vCPUs (AMD EPYC).", "a learned potential's quench of 6 small cells in LAMMPS (79 atoms): 298 s on 4 vCPUs (Intel Xeon).", "r²SCAN-D3 relaxation, 6 runs (79 to 81 atoms): 78 to 659 s each on 16 vCPUs (AMD EPYC, Intel Xeon).", "r²SCAN-D3 single point, 6 runs (79 to 81 atoms): 8 to 22 s each on 16 vCPUs (AMD EPYC, Intel Xeon).", "HSE06 single point, 6 runs (79 to 81 atoms): 25 to 54 s each on 16 vCPUs (AMD EPYC, Intel Xeon)."]}